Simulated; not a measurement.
{"series": "Clusters of 6 atoms on Cu(111)", "what_changes": "the metal", "about": "These values are gathered from the members' own records, and the series may have further members that aren't given here. A pair of members is compared in the methods that have both. The methods disagree on it if two put it in opposite orders, each by more than any stated margin, and it's otherwise too close to tell if one is within that margin. Signs are counted likewise. A percentage is null where the mean size is within the margin. Agreement between methods doesn't show that they're right.", "quantities": [{"quantity": "heaped less flat, for the whole cluster (positive if flat is lower), in eV", "methods_and_checks": ["Slab DFT in our DFT code, on the lowest flat and heaped clusters that a search with learned potentials and DFT found. Each semilocal method relaxed those, and any hybrid's or VASP's values are single points. A positive binding is a gain. One that breaks or much stretches a bond of the slab counts as reacted, and is used only where no other was found, or where most clusters react. A cluster is heaped if an atom sits on top of others, or stands over 1.2 Å above one and clearly further from the slab, so an upright one counts. Any other is called flat, and can be tilted, puckered or even three-dimensional. Either may be a saddle. This method missed our own marks against measurements. In r²SCAN+rVV10, dimers' binding on metals had a median error of 47% (0.09 eV; always guessing the measured median gives 34%), too strong in 6 of 14, with the right sign in 10 of 11 changes over 0.1 eV. Lone atoms' binding, nearly all on metals, had a median error of 26% (0.53 eV; always guessing the measured median gives 15%), too strong in 21 of 26, with the right sign in 48 of 62 changes over 0.1 eV. Whether the flat cluster of six is the lower gave the observed wetting in 50 of 59 pairs, and wrongly said 'wets' in 9 and 'does not wet' in 0, while guessing that metals alone are wetted gets 50. No nitride, silica or passivated face was among these. The search can miss a form's lowest cluster, and the slab, its mesh or a sheet's cell can be too small. A search of twice the effort from another seed, on 25 random pairs whose surface mostly stays intact, ended over 0.1 eV lower for 8 of 129 structures and as much higher for 1 (by at most 1.2 eV, or 11% of that one's binding against free atoms). It found 6 forms that the first hadn't, and missed 3. With a denser mesh (and a metal one layer thicker) or a wider sheet, the binding per atom of 12 clusters of four against free atoms moved by at most 0.09 eV (2%). Heaped less flat moved by at most 0.11 eV (10% of its mean size), but for one case whose new search missed the lowest heap, by 2.0 eV."], "members": [{"member": "Ag", "note": "Its own record lists doubts.", "r²SCAN+rVV10": 0.39, "RPBE": 0.22, "PBEsol": 0.37}, {"member": "Al", "note": "Its own record lists doubts.", "r²SCAN+rVV10": 1.12, "RPBE": 0.91}, {"member": "Au", "note": "Its own record lists doubts.", "r²SCAN+rVV10": 0.44, "RPBE": 0.27, "PBEsol": 0.4}, {"member": "Co", "r²SCAN+rVV10": 0.25, "RPBE": -0.02}, {"member": "Cu", "r²SCAN+rVV10": 0.43, "RPBE": 0.29, "PBEsol": 0.4}, {"member": "Fe", "r²SCAN+rVV10": -0.11, "RPBE": -0.24}, {"member": "Ir", "note": "Its own record lists doubts.", "r²SCAN+rVV10": 1.62, "RPBE": 1.26, "PBEsol": 1.46}, {"member": "Mn", "r²SCAN+rVV10": 0.77, "RPBE": 0.48, "PBEsol": 0.45}, {"member": "Mo", "note": "A reacted structure lies 0.5 eV lower in r²SCAN+rVV10. Its own record lists doubts.", "r²SCAN+rVV10": 0.24, "RPBE": 0.1, "PBEsol": 0.25}, {"member": "Nb", "note": "Its own record lists doubts.", "r²SCAN+rVV10": 0.45, "RPBE": 0.31, "PBEsol": 0.49}, {"member": "Ni", "note": "Its own record lists doubts.", "r²SCAN+rVV10": 0.26, "RPBE": 0.41}, {"member": "Pd", "note": "Its own record lists doubts.", "r²SCAN+rVV10": 0.94, "RPBE": 0.74, "PBEsol": 0.88}, {"member": "Pt", "note": "Its own record lists doubts.", "r²SCAN+rVV10": 1.44, "RPBE": 1.25, "PBEsol": 1.29}, {"member": "Re", "note": "Its own record lists doubts.", "r²SCAN+rVV10": 0.12, "RPBE": -0.06, "PBEsol": 0.0}, {"member": "Rh", "note": "Its own record lists doubts.", "r²SCAN+rVV10": 0.9, "RPBE": 0.93, "PBEsol": 1.18}, {"member": "Ru", "note": "Its own record lists doubts.", "r²SCAN+rVV10": 0.46, "RPBE": 0.85, "PBEsol": 1.11}, {"member": "Ta", "note": "Its own record lists doubts.", "r²SCAN+rVV10": -0.57, "RPBE": -0.65, "PBEsol": -0.45}, {"member": "Ti", "note": "Its own record lists doubts.", "r²SCAN+rVV10": 0.13, "RPBE": -0.01, "PBEsol": 0.43}, {"member": "W", "note": "Its own record lists doubts.", "r²SCAN+rVV10": -0.52, "RPBE": -0.63, "PBEsol": -0.52}, {"member": "Zn", "note": "Its own record lists doubts.", "r²SCAN+rVV10": 0.07, "RPBE": 0.03, "PBEsol": 0.09}], "agreement": {"margin": 0.05, "RPBE against r²SCAN+rVV10": {"on_each_member's_sign": {"agree": 16, "disagree": 1, "too_close_to_tell": 3}, "on_each_pair's_order": {"agree": 163, "disagree": 6, "too_close_to_tell": 21}, "mean_difference": -0.12, "mean_absolute_difference_as_percent_of_the_mean_size": 31.4, "mean_absolute_difference_in_changes_between_members_as_percent_of_their_mean_size": 25.4}, "PBEsol against r²SCAN+rVV10": {"on_each_member's_sign": {"agree": 15, "disagree": 0, "too_close_to_tell": 1}, "on_each_pair's_order": {"agree": 98, "disagree": 4, "too_close_to_tell": 18}, "mean_difference": 0.0325, "mean_absolute_difference_as_percent_of_the_mean_size": 24.4, "mean_absolute_difference_in_changes_between_members_as_percent_of_their_mean_size": 35.4}}}, {"quantity": "binding per atom, against lone adatoms, in eV", "methods_and_checks": ["Slab DFT in our DFT code, on the lowest flat and heaped clusters that a search with learned potentials and DFT found. Each semilocal method relaxed those, and any hybrid's or VASP's values are single points. A positive binding is a gain. One that breaks or much stretches a bond of the slab counts as reacted, and is used only where no other was found, or where most clusters react. A cluster is heaped if an atom sits on top of others, or stands over 1.2 Å above one and clearly further from the slab, so an upright one counts. Any other is called flat, and can be tilted, puckered or even three-dimensional. Either may be a saddle. This method missed our own marks against measurements. In r²SCAN+rVV10, dimers' binding on metals had a median error of 47% (0.09 eV; always guessing the measured median gives 34%), too strong in 6 of 14, with the right sign in 10 of 11 changes over 0.1 eV. Lone atoms' binding, nearly all on metals, had a median error of 26% (0.53 eV; always guessing the measured median gives 15%), too strong in 21 of 26, with the right sign in 48 of 62 changes over 0.1 eV. Whether the flat cluster of six is the lower gave the observed wetting in 50 of 59 pairs, and wrongly said 'wets' in 9 and 'does not wet' in 0, while guessing that metals alone are wetted gets 50. No nitride, silica or passivated face was among these. The search can miss a form's lowest cluster, and the slab, its mesh or a sheet's cell can be too small. A search of twice the effort from another seed, on 25 random pairs whose surface mostly stays intact, ended over 0.1 eV lower for 8 of 129 structures and as much higher for 1 (by at most 1.2 eV, or 11% of that one's binding against free atoms). It found 6 forms that the first hadn't, and missed 3. With a denser mesh (and a metal one layer thicker) or a wider sheet, the binding per atom of 12 clusters of four against free atoms moved by at most 0.09 eV (2%). Heaped less flat moved by at most 0.11 eV (10% of its mean size), but for one case whose new search missed the lowest heap, by 2.0 eV."], "members": [{"member": "Ag", "note": "Its own record lists doubts.", "r²SCAN+rVV10": 0.22, "RPBE": 0.07, "PBEsol": 0.24}, {"member": "Al", "note": "Its own record lists doubts.", "r²SCAN+rVV10": 0.51, "RPBE": 0.49, "PBEsol": 0.49}, {"member": "Au", "note": "Its own record lists doubts.", "r²SCAN+rVV10": 0.22, "RPBE": 0.03, "PBEsol": 0.26}, {"member": "Co", "r²SCAN+rVV10": 0.61, "RPBE": 0.78}, {"member": "Cu", "r²SCAN+rVV10": 0.42, "RPBE": 0.3, "PBEsol": 0.44}, {"member": "Fe", "r²SCAN+rVV10": 0.7, "RPBE": 0.83}, {"member": "Ir", "note": "Its own record lists doubts.", "r²SCAN+rVV10": 1.8, "RPBE": 1.55, "PBEsol": 1.81}, {"member": "Mn", "r²SCAN+rVV10": 0.25, "RPBE": 0.35, "PBEsol": 0.45}, {"member": "Mo", "note": "A reacted structure lies 0.5 eV lower in r²SCAN+rVV10. Its own record lists doubts.", "r²SCAN+rVV10": 1.59, "RPBE": 1.89, "PBEsol": 2.4}, {"member": "Nb", "note": "Its own record lists doubts.", "r²SCAN+rVV10": 1.9, "RPBE": 2.01, "PBEsol": 2.3}, {"member": "Ni", "note": "Its own record lists doubts.", "r²SCAN+rVV10": 0.72, "RPBE": 0.7}, {"member": "Pd", "note": "Its own record lists doubts.", "r²SCAN+rVV10": 0.5, "RPBE": 0.34, "PBEsol": 0.53}, {"member": "Pt", "note": "Its own record lists doubts.", "r²SCAN+rVV10": 0.74, "RPBE": 0.54, "PBEsol": 0.79}, {"member": "Re", "note": "Its own record lists doubts.", "r²SCAN+rVV10": 2.46, "RPBE": 2.55, "PBEsol": 3.05}, {"member": "Rh", "note": "Its own record lists doubts.", "r²SCAN+rVV10": 1.15, "RPBE": 0.99, "PBEsol": 1.21}, {"member": "Ru", "note": "Its own record lists doubts.", "r²SCAN+rVV10": 1.42, "RPBE": 1.6, "PBEsol": 2.0}, {"member": "Ta", "note": "Its own record lists doubts.", "r²SCAN+rVV10": 2.38, "RPBE": 2.38, "PBEsol": 2.53}, {"member": "Ti", "note": "Its own record lists doubts.", "r²SCAN+rVV10": 0.56, "RPBE": 0.86, "PBEsol": 1.04}, {"member": "W", "note": "Its own record lists doubts.", "r²SCAN+rVV10": 2.74, "RPBE": 2.78, "PBEsol": 3.2}, {"member": "Zn", "note": "Its own record lists doubts.", "r²SCAN+rVV10": 0.16, "RPBE": 0.05, "PBEsol": 0.17}], "agreement": {"margin": 0.04, "RPBE against r²SCAN+rVV10": {"on_each_member's_sign": {"agree": 19, "disagree": 0, "too_close_to_tell": 1}, "on_each_pair's_order": {"agree": 170, "disagree": 8, "too_close_to_tell": 12}, "mean_difference": 0.002, "mean_absolute_difference_as_percent_of_the_mean_size": 13.3, "mean_absolute_difference_in_changes_between_members_as_percent_of_their_mean_size": 21.1}, "PBEsol against r²SCAN+rVV10": {"on_each_member's_sign": {"agree": 17, "disagree": 0}, "on_each_pair's_order": {"agree": 126, "disagree": 4, "too_close_to_tell": 6}, "mean_difference": 0.229, "mean_absolute_difference_as_percent_of_the_mean_size": 20.7, "mean_absolute_difference_in_changes_between_members_as_percent_of_their_mean_size": 28.7}}}, {"quantity": "energy per atom over the bulk metal, in eV", "methods_and_checks": ["Slab DFT in our DFT code, on the lowest flat and heaped clusters that a search with learned potentials and DFT found. Each semilocal method relaxed those, and any hybrid's or VASP's values are single points. A positive binding is a gain. One that breaks or much stretches a bond of the slab counts as reacted, and is used only where no other was found, or where most clusters react. A cluster is heaped if an atom sits on top of others, or stands over 1.2 Å above one and clearly further from the slab, so an upright one counts. Any other is called flat, and can be tilted, puckered or even three-dimensional. Either may be a saddle. This method missed our own marks against measurements. In r²SCAN+rVV10, dimers' binding on metals had a median error of 47% (0.09 eV; always guessing the measured median gives 34%), too strong in 6 of 14, with the right sign in 10 of 11 changes over 0.1 eV. Lone atoms' binding, nearly all on metals, had a median error of 26% (0.53 eV; always guessing the measured median gives 15%), too strong in 21 of 26, with the right sign in 48 of 62 changes over 0.1 eV. Whether the flat cluster of six is the lower gave the observed wetting in 50 of 59 pairs, and wrongly said 'wets' in 9 and 'does not wet' in 0, while guessing that metals alone are wetted gets 50. No nitride, silica or passivated face was among these. The search can miss a form's lowest cluster, and the slab, its mesh or a sheet's cell can be too small. A search of twice the effort from another seed, on 25 random pairs whose surface mostly stays intact, ended over 0.1 eV lower for 8 of 129 structures and as much higher for 1 (by at most 1.2 eV, or 11% of that one's binding against free atoms). It found 6 forms that the first hadn't, and missed 3. With a denser mesh (and a metal one layer thicker) or a wider sheet, the binding per atom of 12 clusters of four against free atoms moved by at most 0.09 eV (2%). Heaped less flat moved by at most 0.11 eV (10% of its mean size), but for one case whose new search missed the lowest heap, by 2.0 eV."], "members": [{"member": "Ag", "note": "Its own record lists doubts.", "r²SCAN+rVV10": 0.23, "RPBE": 0.1, "PBEsol": 0.23}, {"member": "Al", "note": "Its own record lists doubts.", "r²SCAN+rVV10": -0.1, "RPBE": 0.03, "PBEsol": -0.07}, {"member": "Au", "note": "Its own record lists doubts.", "r²SCAN+rVV10": 0.14, "RPBE": -0.02, "PBEsol": 0.15}, {"member": "Co", "r²SCAN+rVV10": 1.15, "RPBE": 1.17}, {"member": "Cu", "r²SCAN+rVV10": 0.53, "RPBE": 0.4, "PBEsol": 0.52}, {"member": "Fe", "r²SCAN+rVV10": 1.17, "RPBE": 1.08}, {"member": "Ir", "note": "Its own record lists doubts.", "r²SCAN+rVV10": 1.59, "RPBE": 1.39, "PBEsol": 1.67}, {"member": "Mo", "note": "A reacted structure lies 0.5 eV lower in r²SCAN+rVV10. Its own record lists doubts.", "r²SCAN+rVV10": 1.86, "RPBE": 1.73, "PBEsol": 1.85}, {"member": "Nb", "note": "Its own record lists doubts.", "r²SCAN+rVV10": 1.43, "RPBE": 1.41, "PBEsol": 1.46}, {"member": "Ni", "note": "Its own record lists doubts.", "r²SCAN+rVV10": 0.99, "RPBE": 0.85}, {"member": "Pd", "note": "Its own record lists doubts.", "r²SCAN+rVV10": 0.4, "RPBE": 0.23, "PBEsol": 0.44}, {"member": "Pt", "note": "Its own record lists doubts.", "r²SCAN+rVV10": 0.64, "RPBE": 0.46, "PBEsol": 0.7}, {"member": "Re", "note": "Its own record lists doubts.", "r²SCAN+rVV10": 2.37, "RPBE": 2.21, "PBEsol": 2.41}, {"member": "Rh", "note": "Its own record lists doubts.", "r²SCAN+rVV10": 1.17, "RPBE": 1.02, "PBEsol": 1.28}, {"member": "Ru", "note": "Its own record lists doubts.", "r²SCAN+rVV10": 1.79, "RPBE": 1.64, "PBEsol": 1.9}, {"member": "Ta", "note": "Its own record lists doubts.", "r²SCAN+rVV10": 1.85, "RPBE": 1.76, "PBEsol": 1.82}, {"member": "Ti", "note": "Its own record lists doubts.", "r²SCAN+rVV10": 0.91, "RPBE": 1.0, "PBEsol": 0.95}, {"member": "W", "note": "Its own record lists doubts.", "r²SCAN+rVV10": 2.47, "RPBE": 2.25, "PBEsol": 2.37}, {"member": "Zn", "note": "Its own record lists doubts.", "r²SCAN+rVV10": 0.0, "RPBE": -0.04, "PBEsol": 0.0}], "agreement": {"margin": 0.04, "RPBE against r²SCAN+rVV10": {"on_each_member's_sign": {"agree": 16, "disagree": 0, "too_close_to_tell": 3}, "on_each_pair's_order": {"agree": 160, "disagree": 3, "too_close_to_tell": 8}, "mean_difference": -0.101, "mean_absolute_difference_as_percent_of_the_mean_size": 11.5, "mean_absolute_difference_in_changes_between_members_as_percent_of_their_mean_size": 11.4}, "PBEsol against r²SCAN+rVV10": {"on_each_member's_sign": {"agree": 15, "disagree": 0, "too_close_to_tell": 1}, "on_each_pair's_order": {"agree": 116, "disagree": 2, "too_close_to_tell": 2}, "mean_difference": 0.025, "mean_absolute_difference_as_percent_of_the_mean_size": 4.0, "mean_absolute_difference_in_changes_between_members_as_percent_of_their_mean_size": 5.9}}}]}